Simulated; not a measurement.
{"material": "P-43m Cu₃TaS₄(110) on P-4m2 AlGaAs₂(112) [zincblende (110)]", "family": "junctions of semiconductors and insulators", "design": {"substrate": "AlGaAs2", "film": "Cu3TaS4", "fit": 1}, "method": "One abrupt interface between two stoichiometric slabs in vacuum, at 0 K, with the film strained to the substrate. Indices are on the axes of each space group's standard setting. Each crystal was relaxed beforehand in r²SCAN+rVV10 in VASP. The learned potential PET-MAD ranked its faces and endings, and with D3 chose the arrangement, and but for magnetic metals and some other magnets set the film's thinning and inner displacements and each slab's far face, which DFT holds as they are. r²SCAN+rVV10 in our DFT code (PAW, 480 eV, dipole correction) relaxed up to 6 Å on each side of the interface, and the same atoms of each slab alone, for up to three pairs of endings. The values are those of the pair with the highest work of separation less the cost of its two cuts, which is the potential's less what the bare slabs gain in DFT. That pair's bare film is then compared, by its shape, with a table, made once beforehand, of the substrates that this library's calculations relaxed for the same cut of its face. Here the most like of them lies clearly above the lowest in a cell that tiles this one, of those with no more paired anions. So the film is also started from that lowest slab, strained to fit, and relaxed and run in the same way as the search's. It ends 0.15 J/m² lower, so the work of separation, the film's bare levels and the dipole are that film's. The field that carries the film's band edges to the interface in the joined cell is still fitted with the search's own film. Band edges are those of the unstrained bulk crystals in HSE06, plus any spin–orbit shift, lined up by the atoms' potentials in each slab's middle, and followed to the interface along any field there. The spin–orbit shifts of AlGaAs₂ and Cu₃TaS₄ are from r²SCAN in VASP.", "check_against_measurements": {"summary": "The valence offsets were compared with published measurements on 103 pairs, whatever face was measured, and the conduction offsets on 40, many of them derived from measured gaps. They were 0.91 and 0.93 eV off (root mean square). Half of the valence offsets were within 0.38 eV, but 19 missed by over 1 eV, and the worst by 3.9 eV. Sorted afterwards, those with a face that is said to be made neutral by a partly filled plane, or with a warning of a field, did no better than predicting no change, and those with a gap of over 6 eV were about 1.2 eV off. The work and the dipole are unchecked. About a fifth of the library was added after this comparison: most of its magnets, ordered alloys and semimetals, every crystal of over 24 atoms, and those with Pr, Nd or a noble gas.", "properties": {"valence offset": {"bar": "missed, with a mean error in a change of 0.92 eV, against a bar of 0.35 and 1.76 for predicting no change", "least_change_taken_as_resolved": "0.95 eV"}, "conduction offset": {"bar": "missed, with a mean error in a change of 0.70 eV, against a bar of 0.35 and 1.42 for predicting no change", "least_change_taken_as_resolved": "0.95 eV"}}}, "warnings": ["AlGaAs₂ is a small ordered cell, which stands for a crystal whose mixed atoms are usually disordered. Its gap and band edges may differ from a random one's by a few tenths of an eV.", "Nothing tests how far the two crystals would react in time, or whether this interface could be grown. Other faces, endings or oxygen contents can give very different values."], "caution": "Some of these results are doubtful; see the notes after them.", "substrate": {"formula": "AlGaAs2", "space_group": "P-4m2", "lattice_lengths_A": [3.996, 3.996, 5.672], "face": "(112)", "cells_in_the_ending": 1, "outer_planes_before_relaxing": "AlGaAs₂, AlGaAs₂ at 2.0 Å", "on_the_relaxed_bare_face": "each element's outermost atom lies at a depth of 0.0 Å for As, 0.7 Å for Ga and 0.7 Å for Al", "hse06_gap_eV": 1.75, "r2scan_rvv10_gap_without_spin_orbit_coupling_eV": 1.46, "spin_orbit_coupling_included": true, "bare_ionisation_energy_eV": 5.47, "bare_electron_affinity_eV": 3.72}, "film": {"formula": "Cu3TaS4", "space_group": "P-43m", "lattice_lengths_A": [5.448, 5.448, 5.448], "face": "(110)", "cells_in_the_ending": 1, "outer_planes_before_relaxing": "CuS, CuTaS₂ at 1.9 Å (the cut goes through a plane of Cu₂S₂, and leaves it partly filled, with CuS)", "on_the_relaxed_bare_face": "each element's outermost atom lies at a depth of 0.0 Å for S, 1.7 Å for Ta and 1.8 Å for Cu", "note": "The lattice lengths are the unstrained crystal's, and the bare levels the strained film's.", "hse06_gap_eV": 2.85, "r2scan_rvv10_gap_without_spin_orbit_coupling_eV": 2.06, "spin_orbit_coupling_included": true, "bare_ionisation_energy_eV": 7.71, "bare_electron_affinity_eV": 4.86}, "fit": "1 cell of Cu₃TaS₄(110) on 1 of AlGaAs₂(112), with [001] along [1-10], in 45.2 Å² and 84 atoms; the film is strained by +3.9% and +3.7% in the plane and −2.6% along its normal", "values": {"valence_offset_eV": -0.72, "conduction_offset_eV": 0.37, "work_of_separation_J_per_m2": 0.74, "shortest_distance_across_A": 2.31, "interface_dipole_eV": 1.52, "alignment": "straddling (type I), with the lower conduction edge in AlGaAs₂ and the higher valence edge in AlGaAs₂"}, "standard_errors": {}, "definitions": {"valence_offset_eV": "The film's valence edge less the substrate's.", "conduction_offset_eV": "The film's conduction edge less the substrate's.", "work_of_separation_J_per_m2": "The energy to part the interface into two relaxed slabs, with the film still strained.", "shortest_distance_across_A": "The shortest distance between an atom of the substrate and one of the film.", "interface_dipole_eV": "How far joining raises the film's levels against the substrate's, from where a common vacuum level puts them."}, "search": ["the learned potential PET-MAD, with D3's dispersion, relaxed 32 placings, and has a work of separation of 0.89 J/m² for this one, against its own bare slabs", "AlGaAs₂ ends, before relaxing and in one cell of its face, in AlGaAs₂, AlGaAs₂ at 2.0 Å", "Cu₃TaS₄ ends, before relaxing and in one cell of its face, in CuS, CuTaS₂ at 1.9 Å (the cut goes through a plane of Cu₂S₂, and leaves it partly filled, with CuS)", "AlGaAs₂'s indices are on its ordered cell's axes, and its (112) is the (110) face of its parent zincblende"], "other_endings": [], "bonding": "shortest distance across 2.31 Å (Cu–As, the film's atom first); contacts within 1.17 times their covalent radii and 0.7 Å of both atoms' shortest: Cu–As 2.2 per nm² at 2.31 Å, S–Al 2.2 per nm² at 2.39 Å", "structure": {"cell_A": [[5.651, 0.0, 0.0], [0.0, 8.007, 0.0], [0.0, 0.0, 56.0]], "symbols": "As Ga Al As As Ga Al As As Ga Al As As Ga Al As As Ga Al As As Ga Al As As Ga Al As As Ga Al As As Ga Al As As Ga Al As As Ga Al As Cu S Cu Ta S S S Cu Cu S Cu Ta S S S Cu Cu S Cu Ta S S S Cu Cu S Cu Ta S S S Cu Cu S Cu Ta S S S Cu", "substrate_atoms": 44, "positions_from_the_learned_potential_A": [[4.04, 1.96, 7.55], [5.23, 3.95, 8.24], [5.23, 7.97, 8.22], [4.07, 5.96, 7.56], [1.42, 7.96, 9.79], [2.84, 1.95, 9.71], [2.84, 5.96, 9.68], [1.42, 3.96, 9.81], [4.21, 5.95, 11.76], [5.63, 7.95, 11.8], [5.64, 3.96, 11.8], [4.22, 1.96, 11.78], [1.41, 3.95, 13.78], [2.83, 5.95, 13.78], [2.83, 1.95, 13.78], [1.41, 7.96, 13.79], [4.24, 1.96, 15.78], [0.0, 3.96, 15.79], [0.0, 7.96, 15.79], [4.24, 5.96, 15.79], [1.41, 7.97, 17.79], [2.83, 1.96, 17.79], [2.83, 5.97, 17.79], [1.41, 3.97, 17.79], [4.24, 5.97, 19.79], [0.0, 7.98, 19.79], [0.0, 3.97, 19.79], [4.24, 1.97, 19.79], [1.41, 3.98, 21.79], [2.83, 5.98, 21.79], [2.83, 1.98, 21.79], [1.41, 7.99, 21.79], [4.23, 1.97, 23.79], [5.64, 3.97, 23.8], [5.65, 7.98, 23.77], [4.22, 5.98, 23.8], [1.44, 7.99, 25.77], [2.88, 2.0, 25.86], [2.81, 5.95, 25.81], [1.41, 3.96, 25.8], [4.19, 5.98, 27.81], [5.29, 0.07, 27.37], [5.52, 3.9, 27.7], [4.03, 1.98, 28.03], [2.28, 5.8, 48.03], [1.05, 4.02, 48.45], [5.35, 3.73, 46.56], [2.52, 3.66, 46.67], [3.88, 5.59, 46.52], [3.92, 1.86, 46.65], [1.22, 3.61, 44.77], [2.57, 1.65, 44.77], [2.44, 5.61, 44.7], [1.19, 7.66, 44.73], [5.37, 7.67, 42.87], [2.54, 7.66, 42.87], [3.89, 1.52, 42.87], [3.9, 5.8, 42.87], [1.18, 7.66, 41.0], [2.5, 5.67, 40.99], [2.5, 1.66, 40.99], [1.18, 3.66, 40.98], [5.37, 3.66, 39.12], [2.54, 3.66, 39.12], [3.89, 5.53, 39.11], [3.9, 1.8, 39.12], [1.18, 3.66, 37.25], [2.5, 1.66, 37.24], [2.5, 5.66, 37.24], [1.18, 7.67, 37.23], [5.37, 7.67, 35.36], [2.54, 7.66, 35.36], [3.89, 1.52, 35.36], [3.9, 5.8, 35.36], [1.19, 7.66, 33.5], [2.45, 5.61, 33.53], [2.52, 1.68, 33.49], [1.18, 3.64, 33.45], [5.3, 3.71, 31.7], [2.5, 3.66, 31.56], [3.86, 5.53, 31.68], [3.88, 1.86, 31.63], [1.08, 4.03, 29.73], [2.87, 5.46, 29.63]], "relaxed_positions_A": [[4.04, 1.96, 7.55], [5.23, 3.95, 8.24], [5.23, 7.97, 8.22], [4.07, 5.96, 7.56], [1.42, 7.96, 9.79], [2.84, 1.95, 9.71], [2.84, 5.96, 9.68], [1.42, 3.96, 9.81], [4.21, 5.95, 11.76], [5.63, 7.95, 11.8], [5.64, 3.96, 11.8], [4.22, 1.96, 11.78], [1.41, 3.95, 13.78], [2.83, 5.95, 13.78], [2.83, 1.95, 13.78], [1.41, 7.96, 13.79], [4.24, 1.96, 15.78], [0.0, 3.96, 15.79], [0.0, 7.96, 15.79], [4.24, 5.96, 15.79], [1.41, 7.97, 17.79], [2.83, 1.96, 17.79], [2.83, 5.97, 17.79], [1.41, 3.97, 17.79], [4.24, 5.97, 19.79], [0.0, 7.98, 19.79], [0.0, 3.97, 19.79], [4.24, 1.97, 19.79], [1.41, 3.98, 21.79], [2.83, 5.98, 21.79], [2.83, 1.98, 21.79], [1.41, 7.99, 21.79], [4.23, 1.97, 23.8], [5.64, 3.97, 23.79], [5.65, 7.98, 23.78], [4.23, 5.98, 23.8], [1.44, 7.99, 25.78], [2.88, 2.0, 25.86], [2.81, 5.95, 25.82], [1.41, 3.95, 25.8], [4.2, 5.98, 27.83], [5.29, 0.08, 27.39], [5.51, 3.89, 27.69], [4.02, 1.99, 28.04], [2.26, 5.8, 48.04], [1.03, 4.02, 48.46], [5.33, 3.72, 46.57], [2.51, 3.66, 46.68], [3.86, 5.59, 46.53], [3.91, 1.86, 46.66], [1.2, 3.61, 44.78], [2.56, 1.65, 44.78], [2.42, 5.61, 44.71], [1.17, 7.66, 44.74], [5.35, 7.66, 42.88], [2.52, 7.66, 42.88], [3.88, 1.52, 42.88], [3.88, 5.8, 42.88], [1.17, 7.66, 41.01], [2.48, 5.66, 41.0], [2.48, 1.65, 41.0], [1.17, 3.66, 40.99], [5.35, 3.66, 39.13], [2.52, 3.66, 39.13], [3.88, 5.53, 39.12], [3.88, 1.8, 39.13], [1.17, 3.66, 37.26], [2.48, 1.66, 37.25], [2.48, 5.66, 37.25], [1.17, 7.66, 37.24], [5.35, 7.66, 35.37], [2.52, 7.66, 35.37], [3.88, 1.52, 35.37], [3.88, 5.8, 35.37], [1.18, 7.66, 33.51], [2.46, 5.63, 33.51], [2.52, 1.67, 33.49], [1.18, 3.65, 33.46], [5.32, 3.72, 31.7], [2.5, 3.66, 31.57], [3.87, 5.53, 31.67], [3.89, 1.86, 31.64], [1.09, 4.04, 29.73], [2.86, 5.48, 29.63]], "largest_force_eV_per_A": 0.018}, "notes_on_the_results": {"warnings": ["In the slab of Cu₃TaS₄, the elements' potentials have shifted from the bulk's by amounts that differ by 0.28 eV, and their mean places its edges.", "Cu₃TaS₄'s bare levels, and so the dipole, are those of its partly filled plane, and may be far from a real surface's. So may the line-up, where the crystals hardly bond.", "Alone, the slab of Cu₃TaS₄ has rearranged, moving an atom of Cu by 3.9 Å. Its bare levels are that slab's, and the work is measured against it.", "The joined cell is the search's own, and wasn't started again from the lower bare film, so it may not be the lowest. A lower one would have a higher work, and could have another line-up and dipole.", "The comparison with measurements had each search's own bare slabs and joined cell, so it doesn't test a work that is found this way."]}, "run_times": ["structure search with the learned potential PET-MAD and D3 (84 atoms): 155 s on 16 vCPUs (AMD EPYC).", "r²SCAN+rVV10 potentials and edges of a bulk crystal in our DFT code, 2 runs (4 to 8 atoms): 7 to 9 s each on 16 vCPUs (AMD EPYC, Intel Xeon).", "HSE06 band edges of a bulk crystal in our DFT code, 2 runs (4 to 8 atoms): 9 to 15 s each on 16 vCPUs (AMD EPYC).", "r²SCAN+rVV10 relaxation of a slab in our DFT code, 3 runs (40 to 84 atoms): 37 to 189 s each on 16 vCPUs (AMD EPYC, Intel Xeon).", "r²SCAN+rVV10 single point of a slab in our DFT code, 3 runs (40 to 84 atoms): 32 to 337 s each on 16 vCPUs (Intel Xeon).", "r²SCAN+rVV10 relaxation of the film that starts from the table's slab in our DFT code (40 atoms): 63 s on 16 vCPUs (Intel Xeon).", "r²SCAN+rVV10 single point of the film that starts from the table's slab in our DFT code (40 atoms): 67 s on 16 vCPUs (Intel Xeon).", "HSE06 band edges of AlGaAs₂, at listed points and over the zone, in our DFT code (4 atoms): 11 s on 16 vCPUs (AMD EPYC).", "HSE06 band edges of Cu₃TaS₄, at listed points and over the zone, in our DFT code (8 atoms): 20 s on 16 vCPUs (AMD EPYC)."]}